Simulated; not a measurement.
{"material": "amorphous La₅₁Si₃₄Al₉Sc₆ oxide", "family": "silicate, aluminate and oxynitride glasses", "design": {"Al": 9, "Mg": 0, "Sr": 0, "La": 51, "Y": 0, "Sc": 6, "Ta": 0, "Ti": 0, "nitrogen": 0}, "nominal_atomic_percent": {"La": 19.1, "Si": 12.73, "Al": 3.37, "Sc": 2.25, "O": 62.55}, "method": "One small cell of this glass, which a learned potential quenched from the melt. r²SCAN in the DFT code relaxed the atoms without spin, in a cell whose volume the potential had set, and HSE06 was run on the result. A gap lies between a cell's highest filled and lowest empty levels at Γ, so tail and defect states count. The formation energy is from the elements' crystals and O₂ and N₂ molecules, with no correction. The quench is many orders of magnitude faster than any real melt's, and the glass has no hydrogen or pores, so a deposited film may be denser or lighter. This composition may crystallise or unmix when it is really melted.", "check_against_measurements": "None of these values has been checked against measurements.", "atoms_in_the_cell": {"Al": 3, "La": 15, "O": 50, "Sc": 2, "Si": 10}, "shows_crystalline_order": false, "formation_energy_ev_per_atom": -3.426, "r2scan_gap_ev": 4.627, "hse06_gap_ev": 5.703, "relaxation": {"converged": true, "steps": 10, "energy_change_ev": -0.098, "largest_force_left_ev_per_angstrom": 0.031}, "structure_from_the_learned_potential": {"cubic_cell_side_angstrom": 10.538, "positions_angstrom": {"Al": [[9.73, 0.282, 7.957], [4.432, 0.821, 8.766], [8.375, 7.01, 8.622]], "La": [[7.511, 5.705, 5.007], [8.875, 4.859, 1.098], [5.121, 4.833, 2.078], [10.318, 8.616, 0.211], [6.723, 2.185, 3.832], [7.329, 3.319, 8.02], [10.055, 2.974, 5.577], [5.259, 9.066, 3.399], [3.656, 3.694, 6.476], [6.872, 9.739, 6.868], [8.073, 0.906, 0.12], [1.397, 2.159, 9.755], [2.929, 8.192, 7.647], [2.7, 2.08, 3.261], [5.765, 8.313, 10.132]], "O": [[2.69, 6.248, 1.05], [7.953, 8.612, 9.24], [8.138, 0.995, 8.053], [6.051, 7.487, 6.637], [7.749, 3.212, 5.637], [1.739, 9.713, 6.169], [9.882, 5.218, 4.545], [4.151, 8.356, 1.314], [0.76, 1.909, 1.588], [9.605, 4.107, 7.549], [9.515, 9.377, 7.043], [1.827, 6.5, 4.021], [7.014, 9.077, 1.542], [1.579, 3.923, 4.496], [3.669, 1.551, 10.344], [3.298, 6.186, 6.183], [4.895, 9.708, 8.186], [0.628, 5.057, 2.27], [5.735, 0.329, 10.33], [4.488, 6.695, 8.678], [2.595, 1.654, 5.641], [2.908, 3.779, 1.505], [0.408, 1.271, 7.132], [2.704, 0.683, 8.132], [4.631, 3.262, 4.01], [9.644, 6.373, 9.629], [3.318, 8.398, 4.645], [8.439, 3.093, 10.25], [5.909, 2.473, 1.296], [1.89, 3.844, 7.957], [4.412, 0.589, 2.26], [6.944, 6.01, 8.739], [10.312, 8.065, 4.935], [9.544, 10.422, 1.692], [4.565, 6.302, 3.772], [7.196, 7.573, 3.624], [1.538, 8.521, 2.003], [5.731, 4.885, 6.838], [6.332, 0.035, 4.831], [6.726, 6.524, 1.155], [10.294, 0.242, 9.595], [9.136, 7.274, 1.749], [9.227, 1.968, 3.335], [0.904, 4.52, 10.374], [7.273, 4.476, 2.953], [2.133, 8.29, 10.016], [0.817, 0.364, 3.674], [5.195, 2.132, 7.871], [0.713, 7.238, 7.406], [8.756, 6.971, 6.871]], "Sc": [[1.306, 8.931, 4.106], [0.438, 5.235, 8.37]], "Si": [[4.896, 1.278, 0.865], [10.321, 1.012, 2.563], [1.908, 0.672, 6.698], [1.809, 4.882, 1.121], [2.646, 7.904, 0.982], [0.81, 5.232, 3.908], [10.058, 7.922, 6.501], [7.595, 7.629, 2.051], [5.693, 6.283, 7.671], [3.33, 6.748, 4.688]]}}, "structure_relaxed_by_dft": {"cubic_cell_side_angstrom": 10.538, "positions_angstrom": {"Al": [[9.745, 0.306, 7.995], [4.443, 0.811, 8.741], [8.377, 7.017, 8.638]], "La": [[7.541, 5.704, 5.015], [8.878, 4.893, 1.09], [5.125, 4.814, 2.096], [10.303, 8.638, 0.225], [6.754, 2.159, 3.84], [7.31, 3.332, 8.013], [10.107, 2.982, 5.591], [5.26, 9.045, 3.412], [3.649, 3.7, 6.456], [6.921, 9.707, 6.852], [8.067, 0.941, 0.129], [1.437, 2.162, 9.764], [2.952, 8.198, 7.612], [2.708, 2.057, 3.236], [5.764, 8.3, 10.136]], "O": [[2.657, 6.25, 1.019], [7.958, 8.612, 9.273], [8.137, 0.996, 8.051], [6.028, 7.484, 6.609], [7.773, 3.229, 5.633], [1.706, 9.713, 6.157], [9.893, 5.222, 4.542], [4.148, 8.325, 1.327], [0.746, 1.889, 1.584], [9.581, 4.167, 7.548], [9.595, 9.368, 7.137], [1.797, 6.532, 4.021], [6.999, 9.074, 1.567], [1.594, 3.942, 4.472], [3.681, 1.529, 10.341], [3.288, 6.172, 6.163], [4.913, 9.695, 8.167], [0.621, 5.058, 2.259], [5.751, 0.306, 10.314], [4.484, 6.682, 8.648], [2.544, 1.677, 5.632], [2.894, 3.771, 1.494], [0.408, 1.28, 7.15], [2.711, 0.657, 8.107], [4.635, 3.24, 3.993], [9.651, 6.384, 9.64], [3.291, 8.403, 4.67], [8.38, 3.13, 10.262], [5.919, 2.45, 1.272], [1.865, 3.835, 7.943], [4.435, 0.58, 2.259], [6.943, 6.019, 8.718], [10.276, 8.099, 4.956], [9.518, 10.424, 1.709], [4.547, 6.316, 3.762], [7.161, 7.541, 3.62], [1.532, 8.516, 2.004], [5.742, 4.885, 6.816], [6.313, 0.009, 4.85], [6.779, 6.511, 1.136], [10.297, 0.296, 9.639], [9.15, 7.305, 1.799], [9.256, 1.948, 3.373], [0.894, 4.5, 10.367], [7.264, 4.462, 2.969], [2.139, 8.31, 10.011], [0.838, 0.338, 3.655], [5.169, 2.161, 7.878], [0.735, 7.173, 7.372], [8.742, 7.03, 6.888]], "Sc": [[1.281, 8.928, 4.114], [0.438, 5.233, 8.374]], "Si": [[4.917, 1.244, 0.852], [10.321, 0.996, 2.572], [1.889, 0.672, 6.693], [1.797, 4.881, 1.11], [2.639, 7.91, 0.977], [0.817, 5.241, 3.89], [10.079, 7.925, 6.531], [7.598, 7.634, 2.059], [5.691, 6.281, 7.647], [3.308, 6.76, 4.676]]}}, "run_times": ["a learned potential's quench at 7 K/ps in LAMMPS, 4 melts to a run, 4 runs (398 to 403 atoms): 2,871 to 3,697 s each on 4 vCPUs (AMD EPYC).", "a learned potential's quench of 6 small cells in LAMMPS (80 atoms): 214 s on 4 vCPUs (AMD EPYC).", "r²SCAN relaxation, 6 runs (80 to 83 atoms): 32 to 188 s each on 16 vCPUs (AMD EPYC, Intel Xeon).", "r²SCAN single point, 6 runs (80 to 83 atoms): 8 to 21 s each on 16 vCPUs (AMD EPYC, Intel Xeon).", "HSE06 single point, 6 runs (80 to 83 atoms): 17 to 57 s each on 16 vCPUs (AMD EPYC, Intel Xeon)."]}